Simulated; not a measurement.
{"reaction": "Pt(MeCp)(CH3)3 + AlCl3 → Pt(CH3)3Cl + Al(MeCp)Cl2", "what": "Exchange of ligands in the gas: MeCp on Pt changes places with Cl on the Al of AlCl3.", "abbreviations": {"MeCp": "methylcyclopentadienyl, C6H7"}, "about": "One reaction of two uncharged molecules in the gas. The first is a precursor for atomic layer or chemical vapour deposition, a fragment of one or the product of its earlier exchanges, and the other a co-reactant, etchant, by-product or radical that it may meet. Such reactions run where doses overlap, and are only analogues of those on a surface. The reaction was listed by rule, so the same pair may react faster in another way, and its molecules may never have been made. Each is taken as a monomer, though some, such as BH3 and many of Al's, dimerise. Formulas show which atoms are joined, and no multiple bonds.", "method": {"program": "PySCF 2.15.1, in Gaussian basis sets with density fitting. Elements beyond Kr have scalar-relativistic core potentials, and lighter ones no relativity.", "search": "The learned potential OrbMol-v2 searched each molecule's shapes, conformers and spins. It sought the path from random guesses with the bonds half made, and by drawing the free molecules together, and followed each saddle down on both sides. Isomers of one complex are taken to interconvert freely.", "structures": "The lowest few forms of each molecule and the lowest path's saddles were relaxed in ωB97X-D3(BJ), in def2-TZVP with def2-SVP on C and H. So were that path's intermediates, and the reactants' complex and the deepest one where the potential binds them by over 34 kJ/mol, in one whole spin. That functional also gave the harmonic vibrations (by finite differences), the dipoles, the Mayer bond orders and the Hirshfeld charges, whose free atoms are spherical, spin-restricted Hartree–Fock ones.", "energies": "Single points on those structures in def2-TZVPD, with no counterpoise correction. ωB97M-V is the main method, and each molecule has the spin that is lowest in it. Open shells are unrestricted, and so is a singlet saddle, pair's complex or molecule with a partly filled d shell, where ωB97X-D3(BJ) finds that lower. Those states were tested for stability only in that functional, from which the others start. The d⁰ molecules of Cr, Ru and Os were tested too, unless a doubt says otherwise, but are taken as open shells only where all four functionals prefer that by 8 kJ/mol or more, since exact exchange favours it. Other singlet molecules are restricted and untested. r²SCAN has no exact exchange, and usually puts barriers too low. Spin–orbit coupling is left out, but for the levels of free O, OH and halogen atoms, which are from separate first-order PBE0 runs in our DFT code.", "thermal_terms": "Ideal gases at 1 bar, of rigid rotors with unscaled harmonic vibrations, each in one conformer. The entropy of modes under about 100 cm⁻¹ is damped by Grimme's formula. All the methods share these terms.", "rates": "Transition-state theory from the free reactants over each saddle, with Eckart's tunnelling. That is in series with their meeting, as hard spheres 5 Å across, and with the products' parting, by detailed balance with such a meeting (or for a single product, with its falling apart at kT/h). They're forward rates, in the limit of high pressure, with any complex in a steady state. An error of 10 kJ/mol changes one eightfold at 300 °C. The shared entropies' error can be tenfold too, and isn't in the spread."}, "known_errors": ["Against measurements on small molecules, ωB97M-V missed three of our five marks. Its reaction enthalpies are off by 7 kJ/mol on average (8%) in 27 cases with no transition metal, which passed, and by 20 (24%) in 14 with one, which missed. Its 16 rates of abstraction are off threefold on average, which passed. Its 12 other rates are off twentyfold, and their changes between like cases by 106%, which missed. The worst are its only two of transition metals: Ti(NMe2)4 with NH3 is ten million times too slow, for no known reason, and Fe(CO)4 with H2, which changes spin, 20,000 times too fast. Its 20 activation energies are off by 7 kJ/mol (42%), which missed. In that order CCSD(T), which lacks that Ti case, is off by 6%, 16%, elevenfold, eightfold and 21%. Four more cases have no calculated rate. Nearly all the rates are of silanes and germanes, and none is of Mo, W, Ru, Rh or Ir, nor of an exchange between centres, a silylation, an addition to an oxo or a transfer of O.", "In 47 random cases with a rate, most of them small, a separate search from other random starts gave one over ten times higher in 1 (2%), by 300,000 times, and over ten times lower in 2.", "DFT refines only the potential's lowest saddle for a stage, unless that fails. "], "molecules": {"Pt(MeCp)(CH3)3": {"spin": "singlet", "reacting_bonds": ["Pt–C 2.31 Å, order 0.29; summed over that group's 5 donor atoms, 1.36"], "charges_e": ["Pt +0.49"], "dipole_D": 1.75, "symmetry_number": 1}, "AlCl3": {"spin": "singlet", "reacting_bonds": ["Al–Cl 2.07 Å, order 1.27"], "charges_e": ["Al +0.54"], "dipole_D": 0.0, "symmetry_number": 6}, "Pt(CH3)3Cl": {"spin": "singlet", "reacting_bonds": ["Pt–Cl 2.33 Å, order 0.75"], "charges_e": ["Pt +0.52"], "dipole_D": 4.31, "symmetry_number": 1}, "Al(MeCp)Cl2": {"spin": "singlet", "reacting_bonds": ["Al–C 2.19 Å, order 0.48; summed over that group's 5 donor atoms, 2.15"], "charges_e": ["Al +0.46"], "dipole_D": 4.4, "symmetry_number": 1}}, "reaction_enthalpy_at_298_K_kJ_mol": {"ωB97M-V": 98.9, "PW6B95-D3(BJ)": 84.0, "PBE0-D3(BJ)": 85.5, "r²SCAN-D4": 83.5, "range": "15.4 kJ/mol, 18% of their mean size", "signs": "agree"}, "of_which_zero_point_kJ_mol": -0.5, "reaction_entropy_at_298_K_J_mol_K": 25.1, "ωB97M-V_reaction_free_energy_at_1_bar_kJ_mol": {"100 °C": 89.7, "200 °C": 87.5, "300 °C": 85.3, "400 °C": 83.1}, "paths": [{"whole_spin": "singlet", "tries": 64, "path": "The lowest found. A lower one may exist.", "stages": [{"saddle_between": "the reactants' complex and an intermediate with both the old and the new bonds, by descents on the potential, whose saddle is like this one", "imaginary_mode_cm-1": "77i", "enthalpy_over_the_free_reactants_at_298_K_kJ_mol": {"ωB97M-V": -23.7, "PW6B95-D3(BJ)": -33.3, "PBE0-D3(BJ)": -32.1, "r²SCAN-D4": -34.7, "range": "11.0 kJ/mol, 36% of their mean size", "signs": "agree"}, "of_which_zero_point_kJ_mol": 4.6, "entropy_at_298_K_J_mol_K": -193.9, "parting": ["Pt–C 2.36 Å, order 0.24; summed over that group's 5 donor atoms, 0.86", "Al–Cl 2.13 Å, order 1.00"], "forming": ["Pt–Cl 3.29 Å, order 0.14", "Al–C 2.09 Å, order 0.60; summed over that group's 5 donor atoms, 0.62"], "charge_on_the_first_reactants_atoms_e": 0.38, "structure_Å": "Pt 0.00 0.00 0.00; C 0.54 -0.77 -1.80; H 0.81 -1.82 -1.64; H -0.34 -0.70 -2.45; H 1.39 -0.23 -2.25; C 1.98 0.00 0.41; H 2.31 -1.04 0.51; H 2.12 0.54 1.36; H 2.54 0.49 -0.39; C 0.23 1.84 -0.83; H 1.18 2.29 -0.51; H -0.60 2.45 -0.45; H 0.19 1.81 -1.93; C -2.96 1.39 1.85; H -3.96 1.05 2.16; H -3.08 1.85 0.85; H -2.60 2.16 2.55; C -2.02 0.23 1.77; C -0.73 0.16 2.30; H -0.25 0.94 2.89; C -0.19 -1.17 2.03; H 0.77 -1.54 2.39; C -1.11 -1.87 1.27; H -1.02 -2.90 0.92; C -2.31 -1.03 1.09; H -3.27 -1.51 1.37; Al -3.21 -0.97 -0.79; Cl -5.29 -0.89 -0.34; Cl -2.63 0.80 -1.82; Cl -2.58 -2.76 -1.75"}, {"no_barrier": "On the potential the free products can fall together into an intermediate with both the old and the new bonds with no barrier. ωB97X-D3(BJ) single points at 24 places on that approach, from +5 to -227 kJ/mol over those molecules in their lowest spins, show none over 4 kJ/mol, though one between two of them wouldn't show, and that functional and basis tend to bind more than ωB97M-V does."}], "lowest_complexes_found": [{"what": "an intermediate with both the old and the new bonds", "enthalpy_over_the_free_reactants_at_298_K_kJ_mol": {"ωB97M-V": -88.9, "PW6B95-D3(BJ)": -94.6, "PBE0-D3(BJ)": -97.4, "r²SCAN-D4": -99.2, "range": "10.3 kJ/mol, 11% of their mean size", "signs": "agree"}, "entropy_at_298_K_J_mol_K": -191.9, "parting": ["Pt–C 2.58 Å, order 0.24; summed over that group's 5 donor atoms, 0.44", "Al–Cl 2.19 Å, order 0.92"], "forming": ["Pt–Cl 2.54 Å, order 0.28", "Al–C 1.99 Å, order 0.81; summed over that group's 5 donor atoms, 1.04"], "other_bonds_between_the_two": ["Pt–Cl 2.60 Å, order 0.26"], "charge_on_the_first_reactants_atoms_e": 0.17}, {"what": "the reactants' complex", "enthalpy_over_the_free_reactants_at_298_K_kJ_mol": {"ωB97M-V": -72.4, "PW6B95-D3(BJ)": -74.8, "PBE0-D3(BJ)": -78.4, "r²SCAN-D4": -78.0, "range": "6.0 kJ/mol, 8% of their mean size", "signs": "agree"}, "entropy_at_298_K_J_mol_K": -174.0, "parting": ["Pt–C 2.33 Å, order 0.26; summed over that group's 5 donor atoms, 1.11", "Al–Cl 2.11 Å, order 1.16"], "forming": ["Pt–Cl 5.25 Å, order 0.00", "Al–C 2.18 Å, order 0.44; summed over that group's 5 donor atoms, 0.52"], "charge_on_the_first_reactants_atoms_e": 0.35}]}], "rates": {"°C": [100, 200, 300, 400], "log10_rate_constant_cm3_per_molecule_and_s": {"ωB97M-V": [-22.2, -19.3, -17.4, -16.0], "PW6B95-D3(BJ)": [-20.1, -17.6, -16.0, -14.9], "PBE0-D3(BJ)": [-20.4, -17.8, -16.1, -15.0], "r²SCAN-D4": [-20.1, -17.6, -15.9, -14.8], "range": [2.1, 1.7, 1.5, 1.2]}, "ωB97M-V_log10_chance_per_collision": [-12.6, -9.7, -7.8, -6.5], "ωB97M-V_limited_at_300_°C_by": "the products' parting, so this is only a ceiling, and the need to line up can make the real rate far lower", "ωB97M-V_tunnelling_factor_at_the_highest_saddle": [1.0, 1.0, 1.0, 1.0]}, "doubts": ["Some of these results are doubtful; see the notes after them."], "notes_on_the_results": {"doubts": ["Its highest saddle lies below the free reactants in electronic energy, where transition-state theory overstates the rate. No barrier was sought on the way into the complex before it."]}, "run_times": ["search over shapes, conformers and spins, with the learned potential OrbMol-v2 (26 atoms): 144 s on 16 vCPUs (AMD EPYC).", "ωB97X-D3(BJ) relaxations and vibrations, and single points in four functionals, in PySCF, 3 runs (14 to 26 atoms): 458 to 2,424 s each on 8 vCPUs (AMD EPYC, Intel Xeon).", "search over shapes, conformers and spins, with the learned potential OrbMol-v2, 3 runs (4 to 16 atoms): 13 to 61 s each on 4 vCPUs (AMD EPYC, Intel Xeon).", "ωB97X-D3(BJ) relaxations and vibrations, and single points in four functionals, in PySCF (4 atoms): 68 s on 4 vCPUs (AMD EPYC).", "search for a reaction's path, with the learned potential OrbMol-v2 (30 atoms): 1,362 s on 16 vCPUs (AMD EPYC).", "ωB97X-D3(BJ) saddle search and vibrations, and single points in four functionals, in PySCF (30 atoms): 4,068 s on 16 vCPUs (AMD EPYC).", "ωB97X-D3(BJ) single points along a path, in PySCF (30 atoms): 4,165 s on 16 vCPUs (AMD EPYC).", "ωB97X-D3(BJ) relaxation of a complex, its vibrations, and single points in four functionals, in PySCF, 2 runs (30 atoms): 4,342 to 9,651 s each on 16 vCPUs (AMD EPYC)."]}